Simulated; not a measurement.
{"material": "Fddd InOF(011) on R-3m SrZrN₂(10-14)", "family": "junctions of semiconductors and insulators", "design": {"substrate": "SrZrN2", "film": "InOF", "fit": 1}, "method": "One abrupt interface between two stoichiometric slabs in vacuum, at 0 K, with the film strained to the substrate. Indices are on the axes of each space group's standard setting. Each crystal was relaxed beforehand in r²SCAN+rVV10 in VASP. The learned potential PET-MAD ranked its faces and endings, and with D3 chose the arrangement, and but for magnetic metals and some other magnets set the film's thinning and inner displacements and each slab's far face, which DFT holds as they are. r²SCAN+rVV10 in our DFT code (PAW, 480 eV, dipole correction) relaxed up to 6 Å on each side of the interface, and the same atoms of each slab alone, for up to three pairs of endings. The values are those of the pair with the highest work of separation less the cost of its two cuts, which is the potential's less what the bare slabs gain in DFT. Band edges are those of the unstrained bulk crystals in HSE06, plus any spin–orbit shift from r²SCAN in VASP, lined up by the atoms' potentials in each slab's middle, and followed to the interface along any field there.", "check_against_measurements": {"summary": "The valence offsets were compared with published measurements on 103 pairs, whatever face was measured, and the conduction offsets on 40, many of them derived from measured gaps. They were 0.91 and 0.93 eV off (root mean square). Half of the valence offsets were within 0.38 eV, but 19 missed by over 1 eV, and the worst by 3.9 eV. Sorted afterwards, those with a face that is said to be made neutral by a partly filled plane, or with a warning of a field, did no better than predicting no change, and those with a gap of over 6 eV were about 1.2 eV off. The work and the dipole are unchecked. About a fifth of the library was added after this comparison: most of its magnets, ordered alloys and semimetals, every crystal of over 24 atoms, and those with Pr, Nd or a noble gas.", "properties": {"valence offset": {"bar": "missed, with a mean error in a change of 0.92 eV, against a bar of 0.35 and 1.76 for predicting no change", "least_change_taken_as_resolved": "0.95 eV"}, "conduction offset": {"bar": "missed, with a mean error in a change of 0.70 eV, against a bar of 0.35 and 1.42 for predicting no change", "least_change_taken_as_resolved": "0.95 eV"}}}, "known_limit": "Our DFT code often warns that a k-mesh, which is shifted off Γ, lacks the crystal's symmetry. For 107 bulk crystals with that warning, the HSE06 gaps were within 0.1 eV of VASP's. Its effect on the slabs is untested.", "warnings": ["Nothing tests how far the two crystals would react in time, or whether this interface could be grown. Other faces, endings or oxygen contents can give very different values."], "caution": "Some of these results are doubtful; see the notes after them.", "substrate": {"formula": "SrZrN2", "space_group": "R-3m", "lattice_lengths_A": [3.37, 3.37, 17.731], "face": "(10-14)", "cells_in_the_ending": 1, "outer_planes_before_relaxing": "SrZrN, N at 0.3 Å, SrZrN at 2.5 Å, N at 2.8 Å", "on_the_relaxed_bare_face": "each element's outermost atom lies at a depth of 0.0 Å for Sr, 0.2 Å for N and 0.4 Å for Zr", "hse06_gap_eV": 1.15, "r2scan_rvv10_gap_without_spin_orbit_coupling_eV": 0.6, "spin_orbit_coupling_included": true, "bare_ionisation_energy_eV": 3.5, "bare_electron_affinity_eV": 2.35}, "film": {"formula": "InOF", "space_group": "Fddd", "lattice_lengths_A": [7.045, 8.39, 10.218], "face": "(011)", "cells_in_the_ending": 1, "outer_planes_before_relaxing": "F, O₂ at 0.9 Å, In₂ at 1.3 Å, F₂ at 1.6 Å (the cut goes through a plane of F₂, and leaves it partly filled, with F)", "on_the_relaxed_bare_face": "each element's outermost atom lies at a depth of 0.0 Å for F, 0.7 Å for O and 1.1 Å for In", "note": "The lattice lengths are the unstrained crystal's, and the bare levels the strained film's.", "hse06_gap_eV": 3.14, "r2scan_rvv10_gap_without_spin_orbit_coupling_eV": 2.12, "spin_orbit_coupling_included": true, "bare_ionisation_energy_eV": 7.9, "bare_electron_affinity_eV": 4.76}, "fit": "1 cell of InOF(011) on 2 of SrZrN₂(10-14), with [01-1] along [1-210], in 47.7 Å² and 152 atoms; the film is strained by +1.9% and +0.4% in the plane and −0.8% along its normal", "values": {"valence_offset_eV": -2.72, "conduction_offset_eV": -0.73, "work_of_separation_J_per_m2": 1.57, "shortest_distance_across_A": 2.17, "interface_dipole_eV": 1.68, "alignment": "staggered (type II), with the lower conduction edge in InOF and the higher valence edge in SrZrN₂"}, "standard_errors": {"valence_offset_eV": 0.2, "conduction_offset_eV": 0.2, "interface_dipole_eV": 0.2}, "definitions": {"valence_offset_eV": "The film's valence edge less the substrate's.", "conduction_offset_eV": "The film's conduction edge less the substrate's.", "work_of_separation_J_per_m2": "The energy to part the interface into two relaxed slabs, with the film still strained.", "shortest_distance_across_A": "The shortest distance between an atom of the substrate and one of the film.", "interface_dipole_eV": "How far joining raises the film's levels against the substrate's, from where a common vacuum level puts them.", "standard_errors": "Rough allowances for tied endings, a field in a slab, charge in r²SCAN's bands or a semimetal's gap on the k-mesh. They aren't statistical, and leave out the method's own error."}, "search": ["the learned potential PET-MAD, with D3's dispersion, relaxed 32 placings, and has a work of separation of 1.75 J/m² for this one", "SrZrN₂ ends, before relaxing and in one cell of its face, in SrZrN, N at 0.3 Å, SrZrN at 2.5 Å, N at 2.8 Å", "InOF ends, before relaxing and in one cell of its face, in F, O₂ at 0.9 Å, In₂ at 1.3 Å, F₂ at 1.6 Å (the cut goes through a plane of F₂, and leaves it partly filled, with F)"], "other_endings": [], "bonding": "shortest distance across 2.17 Å (In–N, the film's atom first); contacts within 1.17 times their covalent radii and 0.7 Å of both atoms' shortest: In–N 4.2 per nm² at 2.17–2.26 Å, O–Zr 2.1 per nm² at 2.38 Å, F–Sr 6.3 per nm² at 2.40–2.52 Å, F–Zr 2.1 per nm² at 2.41 Å, O–Sr 2.1 per nm² at 2.61 Å", "structure": {"cell_A": [[6.739, 0.0, 0.0], [0.0, 7.076, 0.0], [0.0, 0.0, 56.0]], "symbols": "N Sr Zr N N Sr Zr N N Sr Zr N N Sr Zr N N Sr Zr N N Sr Zr N N Sr Zr N N Sr Zr N N Sr Zr N N Sr Zr N N Sr Zr N N Sr Zr N N Sr Zr N N Sr Zr N N Sr Zr N N Sr Zr N N Sr Zr N N Sr Zr N N Sr Zr N N Sr Zr N F O O In In F F In In O O F F O O In In F F In In O O F F O O In In F F In In O O F F O O In In F F In In O O F F O O In In F F In In O O F F O O In In F F In In O O F", "substrate_atoms": 80, "positions_from_the_learned_potential_A": [[3.36, 1.75, 6.76], [1.68, 6.74, 6.54], [1.69, 3.19, 6.97], [3.36, 4.77, 6.98], [1.68, 3.31, 9.05], [3.37, 1.27, 9.21], [3.37, 4.92, 9.17], [1.68, 6.38, 9.33], [3.37, 4.93, 11.46], [1.68, 2.92, 11.63], [1.68, 6.46, 11.63], [3.37, 0.91, 11.79], [1.68, 6.54, 13.9], [3.37, 4.52, 14.06], [3.37, 0.99, 14.06], [1.68, 2.51, 14.23], [3.37, 1.07, 16.34], [1.68, 6.13, 16.5], [1.68, 2.59, 16.5], [3.37, 4.11, 16.66], [1.68, 2.67, 18.78], [3.37, 0.66, 18.94], [3.37, 4.2, 18.94], [1.68, 5.72, 19.1], [3.37, 4.28, 21.21], [1.68, 2.26, 21.38], [1.68, 5.8, 21.38], [3.37, 0.25, 21.54], [1.68, 5.88, 23.65], [3.37, 3.87, 23.81], [3.37, 0.33, 23.81], [1.68, 1.85, 23.98], [3.38, 0.41, 26.05], [1.69, 5.55, 26.35], [1.7, 1.9, 26.28], [3.35, 3.48, 26.39], [1.68, 2.0, 28.42], [6.67, 0.07, 29.06], [6.7, 3.49, 28.5], [1.67, 5.09, 28.86], [6.73, 1.75, 6.76], [5.05, 6.74, 6.54], [5.06, 3.19, 6.97], [6.73, 4.77, 6.98], [5.05, 3.31, 9.05], [0.0, 1.27, 9.21], [6.74, 4.92, 9.17], [5.05, 6.38, 9.33], [6.74, 4.93, 11.46], [5.05, 2.92, 11.63], [5.05, 6.46, 11.63], [6.74, 0.91, 11.79], [5.05, 6.54, 13.9], [6.74, 4.52, 14.06], [6.74, 0.99, 14.06], [5.05, 2.51, 14.23], [6.74, 1.07, 16.34], [5.05, 6.13, 16.5], [5.05, 2.59, 16.5], [6.74, 4.11, 16.66], [5.05, 2.67, 18.78], [6.74, 0.66, 18.94], [6.74, 4.2, 18.94], [5.05, 5.72, 19.1], [6.74, 4.28, 21.21], [5.05, 2.26, 21.38], [5.05, 5.8, 21.38], [6.74, 0.25, 21.54], [5.05, 5.88, 23.65], [6.74, 3.87, 23.81], [6.74, 0.33, 23.81], [5.05, 1.85, 23.98], [6.72, 0.4, 26.06], [5.05, 5.52, 26.3], [5.05, 1.87, 26.23], [0.03, 3.49, 26.38], [5.06, 2.08, 28.34], [3.43, 0.12, 29.14], [3.43, 3.5, 28.56], [5.06, 4.95, 28.78], [5.56, 2.14, 49.46], [4.94, 5.78, 48.78], [1.54, 4.12, 48.75], [2.84, 5.72, 48.31], [6.1, 4.03, 48.38], [4.06, 3.47, 47.75], [0.96, 6.95, 48.5], [5.65, 0.56, 47.94], [2.22, 2.38, 47.73], [3.4, 0.63, 47.56], [0.1, 2.29, 47.28], [2.74, 5.24, 46.28], [6.41, 5.03, 46.52], [2.3, 2.32, 45.58], [5.56, 0.53, 45.69], [0.08, 2.28, 45.17], [3.44, 0.51, 45.24], [1.41, 6.92, 44.88], [4.92, 3.27, 44.87], [2.95, 4.04, 44.52], [6.29, 5.86, 44.57], [0.74, 4.09, 44.15], [4.12, 5.85, 44.15], [0.15, 1.44, 43.26], [3.53, 1.43, 43.26], [6.3, 5.85, 42.38], [2.93, 4.09, 42.38], [4.11, 5.87, 41.98], [0.74, 4.08, 41.98], [5.54, 3.2, 41.65], [2.16, 6.74, 41.66], [0.22, 0.54, 41.33], [3.59, 2.33, 41.33], [4.77, 0.56, 40.93], [1.4, 2.32, 40.94], [4.17, 4.97, 40.05], [0.81, 4.97, 40.05], [3.58, 2.31, 39.16], [0.22, 0.56, 39.16], [1.4, 2.34, 38.77], [4.77, 0.54, 38.77], [2.82, 6.74, 38.43], [6.19, 3.2, 38.45], [4.24, 4.08, 38.12], [0.87, 5.87, 38.12], [2.05, 4.09, 37.72], [5.43, 5.85, 37.72], [1.46, 1.44, 36.83], [4.84, 1.43, 36.83], [0.88, 5.82, 35.84], [4.27, 4.15, 35.94], [5.4, 5.91, 35.56], [2.09, 4.09, 35.57], [0.19, 3.23, 35.09], [3.41, 6.61, 35.02], [1.55, 0.57, 34.93], [4.99, 2.41, 34.99], [6.08, 0.59, 34.56], [2.82, 2.28, 34.67], [5.17, 5.18, 33.49], [1.9, 4.28, 33.06], [4.99, 2.49, 32.82], [1.49, 0.83, 32.71], [2.87, 2.31, 32.55], [6.15, 0.66, 32.46], [3.46, 6.08, 31.39], [0.13, 3.24, 30.83], [5.09, 4.45, 31.48], [1.67, 4.96, 31.02], [3.27, 3.44, 30.86], [6.59, 5.95, 31.38], [5.05, 0.89, 30.72]], "relaxed_positions_A": [[3.36, 1.75, 6.76], [1.68, 6.74, 6.54], [1.69, 3.19, 6.97], [3.36, 4.77, 6.98], [1.68, 3.31, 9.05], [3.37, 1.27, 9.21], [3.37, 4.92, 9.17], [1.68, 6.38, 9.33], [3.37, 4.93, 11.46], [1.68, 2.92, 11.63], [1.68, 6.46, 11.63], [3.37, 0.91, 11.79], [1.68, 6.54, 13.9], [3.37, 4.52, 14.06], [3.37, 0.99, 14.06], [1.68, 2.51, 14.23], [3.37, 1.07, 16.34], [1.68, 6.13, 16.5], [1.68, 2.59, 16.5], [3.37, 4.11, 16.66], [1.68, 2.67, 18.78], [3.37, 0.66, 18.94], [3.37, 4.2, 18.94], [1.68, 5.72, 19.1], [3.37, 4.28, 21.21], [1.68, 2.26, 21.38], [1.68, 5.8, 21.38], [3.37, 0.25, 21.54], [1.68, 5.88, 23.65], [3.37, 3.87, 23.81], [3.37, 0.33, 23.81], [1.68, 1.85, 23.98], [3.37, 0.43, 26.09], [1.69, 5.54, 26.33], [1.69, 1.87, 26.24], [3.35, 3.5, 26.4], [1.68, 2.03, 28.44], [6.69, 0.09, 29.03], [6.73, 3.46, 28.48], [1.66, 5.08, 28.84], [6.73, 1.75, 6.76], [5.05, 6.74, 6.54], [5.06, 3.19, 6.97], [6.73, 4.77, 6.98], [5.05, 3.31, 9.05], [0.0, 1.27, 9.21], [6.74, 4.92, 9.17], [5.05, 6.38, 9.33], [6.74, 4.93, 11.46], [5.05, 2.92, 11.63], [5.05, 6.46, 11.63], [6.74, 0.91, 11.79], [5.05, 6.54, 13.9], [6.74, 4.52, 14.06], [6.74, 0.99, 14.06], [5.05, 2.51, 14.23], [6.74, 1.07, 16.34], [5.05, 6.13, 16.5], [5.05, 2.59, 16.5], [6.74, 4.11, 16.66], [5.05, 2.67, 18.78], [6.74, 0.66, 18.94], [6.74, 4.2, 18.94], [5.05, 5.72, 19.1], [6.74, 4.28, 21.21], [5.05, 2.26, 21.38], [5.05, 5.8, 21.38], [6.74, 0.25, 21.54], [5.05, 5.88, 23.65], [6.74, 3.87, 23.81], [6.74, 0.33, 23.81], [5.05, 1.85, 23.98], [6.73, 0.42, 26.09], [5.05, 5.53, 26.32], [5.05, 1.87, 26.22], [0.01, 3.51, 26.4], [5.05, 2.09, 28.34], [3.4, 0.13, 29.1], [3.38, 3.46, 28.52], [5.04, 4.98, 28.92], [5.57, 2.08, 49.42], [4.96, 5.73, 48.75], [1.56, 4.06, 48.71], [2.86, 5.67, 48.27], [6.12, 3.97, 48.34], [4.08, 3.42, 47.71], [0.97, 6.89, 48.46], [5.66, 0.5, 47.91], [2.23, 2.32, 47.69], [3.42, 0.57, 47.52], [0.12, 2.23, 47.25], [2.75, 5.18, 46.24], [6.43, 4.98, 46.48], [2.32, 2.26, 45.54], [5.58, 0.47, 45.65], [0.1, 2.22, 45.13], [3.45, 0.45, 45.2], [1.43, 6.86, 44.84], [4.94, 3.21, 44.84], [2.97, 3.99, 44.48], [6.3, 5.81, 44.54], [0.76, 4.04, 44.11], [4.13, 5.79, 44.12], [0.16, 1.38, 43.23], [3.54, 1.38, 43.23], [6.32, 5.79, 42.34], [2.95, 4.04, 42.34], [4.13, 5.81, 41.94], [0.76, 4.02, 41.94], [5.55, 3.14, 41.61], [2.18, 6.68, 41.62], [0.23, 0.48, 41.3], [3.61, 2.28, 41.29], [4.79, 0.5, 40.9], [1.42, 2.26, 40.9], [4.19, 4.92, 40.01], [0.83, 4.91, 40.01], [3.6, 2.26, 39.12], [0.23, 0.5, 39.13], [1.41, 2.28, 38.73], [4.79, 0.48, 38.73], [2.84, 6.68, 38.4], [6.21, 3.15, 38.41], [4.26, 4.02, 38.08], [0.89, 5.81, 38.08], [2.07, 4.04, 37.68], [5.44, 5.79, 37.69], [1.48, 1.38, 36.8], [4.86, 1.38, 36.8], [0.92, 5.78, 35.85], [4.3, 4.09, 35.93], [5.46, 5.79, 35.44], [2.13, 4.08, 35.48], [0.17, 3.24, 35.18], [3.42, 6.52, 35.05], [1.58, 0.53, 34.88], [5.01, 2.33, 34.96], [6.13, 0.5, 34.57], [2.84, 2.24, 34.69], [5.13, 5.1, 33.38], [1.94, 4.31, 33.17], [4.99, 2.35, 32.87], [1.51, 0.88, 32.75], [2.93, 2.32, 32.54], [6.2, 0.7, 32.43], [3.36, 6.18, 31.4], [0.1, 3.28, 30.88], [5.06, 4.69, 31.17], [1.66, 4.93, 31.01], [3.27, 3.49, 30.89], [6.69, 6.04, 31.38], [5.05, 0.86, 30.68]], "largest_force_eV_per_A": 0.058}, "notes_on_the_results": {"warnings": ["The slab of InOF carries a field, by which its levels are put 0.13 eV lower at the interface than in its middle. The values are less sure for that.", "InOF's bare levels, and so the dipole, are those of its partly filled plane, and may be far from a real surface's. So may the line-up, where the crystals hardly bond.", "In r²SCAN's narrower gaps the two crystals' bands overlap, so charge that passes between them may make the offsets too small.", "The joined cell has rearranged, moving an atom of F in InOF by 1.3 Å, and another search could end elsewhere.", "Alone, the slab of InOF has rearranged, moving an atom of F by 3.5 Å. Its bare levels are that slab's, and the work is measured against it."]}, "run_times": ["structure search with the learned potential PET-MAD and D3 (152 atoms): 474 s on 16 vCPUs (Intel Xeon).", "r²SCAN+rVV10 potentials and edges of a bulk crystal in our DFT code, 2 runs (4 to 12 atoms): 5 to 18 s each on 16 vCPUs (AMD EPYC).", "HSE06 band edges of a bulk crystal in our DFT code, 2 runs (4 to 12 atoms): 10 to 13 s each on 16 vCPUs (AMD EPYC).", "r²SCAN+rVV10 relaxation of a slab in our DFT code, 3 runs (72 to 152 atoms): 90 to 789 s each on 16 vCPUs (Intel Xeon).", "r²SCAN+rVV10 single point of a slab in our DFT code, 3 runs (72 to 152 atoms): 43 to 275 s each on 16 vCPUs (AMD EPYC, Intel Xeon)."]}